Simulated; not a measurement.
{"formula": "La2GaSi2", "space_group": "Immm", "property": "plasma frequency and Fermi velocity", "method": {"name": "r²SCAN", "program": "The DFT code and BoltzTraP2 26.3.1", "known_error": "In our tests on 28 metals, its plasma frequencies missed the measured ones by 13% in the median and were mostly too high, most of all in the magnets Fe and FeSn, at 1.7 and 2.6 times the measured."}, "notes": ["BoltzTraP2 interpolated the bands from 766 irreducible k-points. The sums over the Fermi surface are at 300 K, without spin–orbit coupling. The plasma frequency is Drude's, unscreened. All electrons are taken to have one mean free path λ, which isn't calculated. Correlations that make electrons heavier are left out."], "structure": {"cell": {"a": 4.292, "b": 5.921, "c": 9.335}, "sites": [["La", "4i", 0, 0, 0.2868], ["Ga", "2b", 0, 0.5, 0.5], ["Si", "4g", 0, 0.2975, 0]], "relaxed_in": "r²SCAN", "starting_structure": "a guess, made by putting other elements into a known structure and scaling its cell"}, "values": {"plasma_frequency_eV": 3.61, "rms_fermi_velocity_1e5_m_per_s": 4.39, "resistivity_times_mean_free_path_1e-16_ohm_m2": 18.5, "lowest_plasma_frequency_eV": 2.88, "highest_plasma_frequency_eV": 4.33, "resistivity_times_mean_free_path_along_best_axis_1e-16_ohm_m2": 13.5, "resistivity_times_mean_free_path_along_worst_axis_1e-16_ohm_m2": 25.2}, "ground_state": {"method": "r²SCAN", "program": "dft", "energy_above_hull_meV_per_atom": 134, "magnetic_order": "none"}, "notes_on_the_results": {"notes": ["The plasma frequency is 4.33 eV along b, 3.48 along a and 2.88 along c, with a root mean square of 3.61. On their own k-mesh, these sums have 0.62 states per eV and atom at the Fermi level.", "The resistivity times λ is 13.5 × 10⁻¹⁶ Ω m² along b, 20.6 along a and 25.2 along c, with a harmonic mean of 18.5.", "The remaining notes are on the crystal's structure and ground state.", "Another structure of this formula, one built by analogy with a form of La₂InSi₂, in space group Pbam, lies 49 meV per atom below the crystal."]}, "run_times": {"this_property": ["r²SCAN single point with band energies, 4 runs (5 atoms, 432 k-points): from 14 s (bands at 112 k-points) to 22 s (bands at 320 k-points) on 4 vCPUs (AMD EPYC), summing to 80 s.", "r²SCAN single point with band energies (5 atoms, 432 k-points, bands at 766 k-points): 10 s on 16 vCPUs (AMD EPYC).", "BoltzTraP2, band interpolation and Boltzmann transport, 3 runs (5 atoms, 4 bands): from 4 s (112 irreducible k-points) to 6 s (766 irreducible k-points) on 4 vCPUs (AMD EPYC), summing to 14 s.", "Together these used 8.9 vCPU-minutes."]}}